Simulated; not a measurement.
{"film": "amorphous In–Ga–Zn oxide (In:Ga:Zn = 3:2:1)", "defect": "a doubly ionised oxygen vacancy", "series": "Oxygen vacancies in whole cells of amorphous In–Ga–Zn oxides, from film to film", "method": "Plane-wave PAW DFT in our DFT code, at the one k-point (¼, ¼, ¼) and at the film's own fixed lattice. r²SCAN found the structures, with the middle of a smooth cutoff at 330 eV in the searches and then at 540 eV. HSE06, DD-PBE0 and HISS are single points at those structures, at 510 eV. DD-PBE0 has 1/ε∞ = 0.267 of exact exchange, by the film's calculated ε∞, and HISS is a double range-separated hybrid. An even number of electrons was relaxed without spin, and then tested for a lower magnetic state in r²SCAN, but not in the hybrids. \"HSE06, relaxed\" has each structure converged again in HSE06. The search alone was at the k-point (½, ½, ½). A site is named by the metals about its O in the perfect film. A vacancy's site is the O's place that is left over when all O are matched to those by the least movement. The vacancy was relaxed at every O, and again with each near O halfway into it. Further starts came from a learned potential, which relaxed nine hard shakes at every O, and annealed the 16 lowest sites for 16 ps at up to 900 K. The neutral vacancy was relaxed at every O and about the lowest ionised forms, with metals drawn together, but had no anneal of its own, which may raise the level. A neutral form counts only if it keeps its electrons, though one that gives them to the conduction band may lie lower. A minimum or a hop wasn't kept if its atoms that move over 0.5 Å (16 or more, for a neutral form) form a chain across the cell, and so join their own images. A glass can relax for good when it's disturbed. So at low or limiting minima the defect was undone and the film relaxed, and any gain of over 0.05 eV was added back there, and at each minimum that is nearer to that film than to the first. That test can miss a gain, so a low site may still owe some of its depth to one. It can also find a gain that a form hadn't taken, which puts that form too high. A vacancy's O was put back in its own place and in other holes, 24 of them for the lowest sites. Hops between those minima were then tried in rounds, the likeliest to carry the flow first, by nudged elastic bands, and each saddle was converged and relaxed down both sides. It gets the lesser of their gains, and lies no lower than either. A converged elastic band also joins its own ends, at its top, and a low one that failed to was run longer, with twice the images. A band can step over a narrow saddle or a gain, or pass through a minimum or a hop that spans the cell, and so may join its ends too low. A minimum's chain across the cell was counted from the first film. But once the search had ended, up to two refused minima of charge +2 were tested further, if they lay over 0.05 eV under the lowest and had no chain as counted from a film that had relaxed for good. Each was kept if it stayed that low after more tests for a gain, and also after allowing for its change against plain vacancies in a cell four times as large. A gain that those tests found was also added back at any kept minimum that is nearer to its film than to every earlier one. The long-range barrier is the top of the lowest way that was found from a site to its own periodic image, over the cell's lowest site, without the zero-point energy. The diffusivity D is that of one defect in equilibrium on the whole periodic network, as the mean of three axes. The search aims at the lowest way in any direction, so D is often that of one channel, which repeats from cell to cell. Rates are from harmonic transition-state theory with quantum modes and no thermal expansion, times Skodje and Truhlar's tunnelling factor for a parabolic barrier. A prefactor is one saddle's rate divided by exp(−barrier/kT), so it includes the zero-point energy, which the barrier leaves out. Every method's rate has r²SCAN's prefactor, in which any other mode within 15 cm⁻¹ of zero counts as 15. The modes are the whole cell's, at the search's settings. A site's share of the time includes its vibrations' free energy, and a rate from the lowest site counts only for that site's share. Only the sites and saddles that matter most were converged at 540 eV, and have their own hybrids and modes. The rest keep the search's energies, moved as those moved on average, though a hybrid can reorder them by a few tenths of an eV. A linear fit of ours, of the hybrids' energies to interatomic distances, then picked any further minima of charge +2 that a hybrid might put under the lowest, and up to three of those were converged too. One was passed over if it lay in another relaxed film, or if its own or a neighbour's undoing showed a gain in r²SCAN, or by that fit one of over half its depth in a hybrid. No value is the fit's. It also picked saddles to converge, where their assumed heights made a hybrid's way across seem too low or too high. A step's free energy is never taken as lower than that of either end. Where unconverged minima more than halved D in that way, the weightiest were converged too. A missed hop would make D too low, and a missed deeper site too high. A real film also has rarer and deeper sites than one cell, and other defects that trap, so fewer defects should move more slowly there. A formation energy has the Fermi level at the same method's conduction edge, with the atoms at rest, counts O from ½O₂ and H from ½H₂, and has Kumagai and Oba's correction for a charge's images, as the mean over the cell's converged structures at that charge. The level is the Fermi level at which the lowest forms that were found at the two charges tie, wherever they lie in the cell. It's counted from that edge, so one in the gap is negative. D is the vacancy's, as the net flow of O that it carries, and not a tracer's. D at the edge is for the Fermi level at the conduction edge, if the ionised vacancy freely becomes the cell's lowest neutral one, which is assumed not to move. That one's hops would raise it, and a lower neutral form would lower it. It leaves out the charge +1, and the change in vibrations between those two. In, Ga and Zn count as bonded to O within 2.65, 2.35 and 2.5 Å, and to H within 2.45, 2.2 and 2.25. A bond to O is broken or made if it passes that by 0.15 Å on both sides.", "film's_making": "The film is modelled by 8 cubic, periodic and stoichiometric cells of 174 atoms, with no surface and no hydrogen of their own. A learned potential cooled each from a melt, at 10 K/ps from 1,900 to 700 K, at no pressure. r²SCAN relaxed the cells to zero pressure, though a cube keeps a shear stress of about 1 GPa, and aged them: it put a vacancy (neutral, and +2) or a proton at each O, or a hydride beside each metal atom, relaxed, undid that and relaxed again, and kept any form that was over 0.04 eV lower with no O–O or metal–metal bond. A wider search can still find lower ones. A sputtered or ALD film isn't made so, and its structure may differ.", "known_errors": "An ionised vacancy's change fills much of so small a cell, so one cell's figures are rough. In six cells of different compositions, r²SCAN's search went on with more starts at every O, about 65% more hops and a longer anneal at 1,000 K. That found a lower way across in three, by 0.10 to 0.32 eV, and moved the barrier by 0.13 eV (root mean square; 9%) and D at 300 °C by 0.9 of a decade. In 12 cells the lowest site and the two weightiest saddles were converged again in a cell eight times as large, in r²SCAN at the lower cutoff and with no new search. The heights of 19 saddles moved by 0.27 eV (root mean square; 19% of the mean barrier), and by up to 0.8, while 5 didn't converge. None of those cells was of lowered density. A minimum that is nearer to several relaxed films than to the first takes the greatest of their gains, which may be too much. At the search's own sites every method takes r²SCAN's gain, which the lowest has in about a third of the cells. Some of a site's depth in a hybrid may be a gain of the film's that r²SCAN lacks. The remaining tests were of single hops in such films. At the full cutoff and with opposite finite differences, 12 hops' r²SCAN prefactors moved by 0.08 of a decade (root mean square; 20%), but the harmonic approximation itself wasn't tested. At the same structures, 31 r²SCAN barriers differed in VASP by 0.05 eV (root mean square; 6%). Against the RPA at the same structures, 36 barriers of defects with H were on average 12% lower in r²SCAN, and 7 to 8% in HSE06 and DD-PBE0, while HISS's scattered by 12%. For 24 of bare vacancies, the root mean square difference was 5% in HSE06 and DD-PBE0, 10% in r²SCAN and 14% in HISS.", "lab_check": "We found no measured barrier or rate that is known to be this defect's, so these values are unchecked. Models of films' anneals and transistors' drift that were built on like calculations have missed their tests against measurements.", "cell": {"name": "cell 3", "atoms": "In36 Ga24 Zn12 O102", "side_Å": 12.99, "film's_density_g/cm³": 6.15, "defects_per_cm³": "5e+20"}, "search": "769 relaxations and 675 tried hops gave 572 minima and 373 saddles that were kept. Of those, 8 sites and 7 tops were converged at 540 eV and kept, which in r²SCAN at 300 °C have 82% of the defect's time and 91% of the resistance. The main ones are given.", "lowest_sites": [{"site": "O 114 (InGa2Zn)", "film's_change": {"furthest_move": "O by 1.18 Å", "move_over_0.5_Å": "7 O, 1 In and 2 Ga", "bonds_broken": "5 In–O, 3 Ga–O and 1 Zn–O", "bonds_made": "3 In–O, 3 Ga–O and 2 Zn–O"}, "over_the_lowest_eV": {"r²SCAN": 0.0, "HSE06": 0.06, "DD-PBE0": 0.08, "HISS": 0.28, "HSE06, relaxed": 0.03}, "share_of_the_defect's_time_in_r²SCAN": {"100 °C": "48%", "400 °C": "34%"}}, {"site": "O 91 (InGaZn2)", "film's_change": {"furthest_move": "O by 1.86 Å", "move_over_0.5_Å": "15 O, 2 Ga, 3 Zn and 1 In", "bonds_broken": "7 In–O, 5 Ga–O and 3 Zn–O", "bonds_made": "7 In–O, 5 Ga–O and 4 Zn–O"}, "over_the_lowest_eV": {"r²SCAN": 0.01, "HSE06": 0.06, "DD-PBE0": 0.07, "HISS": 0.17, "HSE06, relaxed": 0.08}, "share_of_the_defect's_time_in_r²SCAN": {"100 °C": "24%", "400 °C": "20%"}, "notes": ["Here or in a minimum beside it the film itself has relaxed for good, for which 0.27 eV, from the search, was added to every method's energy."]}, {"site": "O 91 (InGaZn2)", "film's_change": {"furthest_move": "Zn by 0.52 Å", "move_over_0.5_Å": "1 Zn and 1 O", "bonds_broken": "1 Zn–O", "bonds_made": "1 In–O and 2 Zn–O"}, "over_the_lowest_eV": {"r²SCAN": 0.04, "HSE06": 0.0, "DD-PBE0": 0.0, "HISS": 0.06, "HSE06, relaxed": 0.0}, "share_of_the_defect's_time_in_r²SCAN": {"100 °C": "0%", "400 °C": "0%"}}, {"site": "O 139 (InGa2)", "film's_change": {"furthest_move": "O by 1.20 Å", "move_over_0.5_Å": "5 O, 1 In and 3 Ga", "bonds_broken": "4 In–O", "bonds_made": "2 In–O and 2 Ga–O"}, "over_the_lowest_eV": {"r²SCAN": 0.21, "HSE06": 0.06, "DD-PBE0": 0.05, "HISS": 0.0, "HSE06, relaxed": 0.05}, "share_of_the_defect's_time_in_r²SCAN": {"100 °C": "0%", "400 °C": "0%"}, "notes": ["The fit picked this site."]}], "lowest_way_across_in_r²SCAN": {"steps": 16, "sites": "O 163 (In2Ga2), O 139 (InGa2), O 143 (In2Zn), O 114 (InGa2Zn), O 85 (InGa2), O 163 (In2Ga2)"}, "limiting_steps": [{"step": "O moves into the vacancy", "top": "a saddle", "sites": ["InGa2", "In2Ga2"], "O_moves_Å": 1.67, "film's_change": {"furthest_move": "O by 1.67 Å", "move_over_0.5_Å": "6 O", "bonds_broken": "4 In–O and 1 Ga–O", "bonds_made": "2 In–O and 2 Zn–O"}, "moving_O's_metals": "Ga at 1.81 Å (4 O), In at 2.16 Å (6 O)", "atoms_within_3.5_Å_of_the_moving_O_xyz": "O 0.00 0.00 0.00; Ga -1.21 -1.19 -0.64; In 2.09 -0.54 -0.13; Ga 0.26 1.03 -2.15; O -1.27 -0.05 -2.20; O 1.85 1.32 -1.17; Ga 1.41 2.45 0.23; O 1.84 -0.53 2.11; O 0.28 2.26 1.73; In -1.76 2.06 1.12; O -2.49 -1.44 0.65; Zn 0.47 0.55 2.99; O -0.63 -2.70 -1.54; O 2.13 -2.60 0.19", "imaginary_wavenumber_cm⁻¹": 92, "over_the_lowest_site_eV": {"r²SCAN": 1.01, "HSE06": 1.19, "DD-PBE0": 1.22, "HISS": 1.47, "HSE06, relaxed": 1.18}, "prefactor_from_r²SCAN's_lowest_site_THz": {"100 °C": 2.5, "200 °C": 2.5, "300 °C": 2.5, "400 °C": 2.6}, "share_of_the_network's_resistance_in_r²SCAN": {"100 °C": "96%", "400 °C": "80%"}, "sets_the_barrier_in": ["r²SCAN", "HSE06", "DD-PBE0", "HISS", "HSE06, relaxed"]}, {"step": "the film rearranges about the defect", "top": "a saddle", "sites": ["In2GaZn", "InGa2"], "O_moves_Å": 1.36, "film's_change": {"furthest_move": "O by 1.36 Å", "move_over_0.5_Å": "2 O and 1 Ga", "bonds_broken": "1 In–O and 1 Ga–O", "bonds_made": "1 In–O and 2 Ga–O"}, "moving_O's_metals": "Ga at 1.77 Å (4 O), In at 2.05 Å (6 O)", "atoms_within_3.5_Å_of_the_moving_O_xyz": "O 0.00 0.00 0.00; Ga -1.03 1.14 0.88; In 0.07 -2.05 0.13; Ga 1.89 1.94 0.92; O 0.31 2.24 1.83; O -1.22 2.64 -0.24; O -1.71 -2.21 -1.02; Ga -2.17 -0.71 -1.94; O 1.95 -2.12 1.27; O 1.96 2.31 -0.88; O -0.56 -2.18 2.26; O -2.92 -1.09 1.12; O -2.06 1.08 2.42; O 3.24 0.65 0.86; O -0.87 -0.71 -3.30; O 0.78 -2.89 -1.81", "imaginary_wavenumber_cm⁻¹": 108, "over_the_lowest_site_eV": {"r²SCAN": 1.11, "HSE06": 1.3, "DD-PBE0": 1.33, "HISS": 1.62, "HSE06, relaxed": 1.31}, "prefactor_from_r²SCAN's_lowest_site_THz": {"100 °C": 4.4, "200 °C": 4.1, "300 °C": 3.9, "400 °C": 3.8}, "share_of_the_network's_resistance_in_r²SCAN": {"100 °C": "1%", "400 °C": "2%"}}, {"step": "O moves into the vacancy", "top": "a saddle", "sites": ["In2Ga2", "InGa2"], "O_moves_Å": 1.75, "film's_change": {"furthest_move": "O by 1.75 Å", "move_over_0.5_Å": "5 O, 1 Zn, 2 In and 1 Ga", "bonds_broken": "2 In–O, 2 Ga–O and 1 Zn–O", "bonds_made": "1 In–O, 1 Ga–O and 2 Zn–O"}, "moving_O's_metals": "Ga at 1.79 Å (4 O), In at 2.07 Å (5 O), Ga at 2.07 Å (5 O)", "atoms_within_3.5_Å_of_the_moving_O_xyz": "O 0.00 0.00 0.00; Ga -0.37 1.13 -1.33; In 1.67 -0.22 1.20; Ga -1.35 -0.93 1.27; O 0.33 -1.67 1.89; O -2.60 0.05 0.24; O 2.55 -0.87 -0.60; O -1.57 -2.35 -0.05; In 0.07 -2.45 -1.50; O 1.18 1.50 -2.26; O -1.08 1.19 2.53; O -1.77 0.52 -2.44; Ga -2.58 -0.96 -1.35; O -1.07 2.78 -1.02; O 1.08 -1.21 -2.82; Ga 2.49 0.19 -2.17", "imaginary_wavenumber_cm⁻¹": 68, "over_the_lowest_site_eV": {"r²SCAN": 1.12, "HSE06": 1.13, "DD-PBE0": 1.16, "HISS": 1.42, "HSE06, relaxed": 1.12}, "prefactor_from_r²SCAN's_lowest_site_THz": {"100 °C": 3.1, "200 °C": 3.0, "300 °C": 2.9, "400 °C": 2.9}, "share_of_the_network's_resistance_in_r²SCAN": {"100 °C": "1%", "400 °C": "1%"}}], "long-range_barrier_eV": {"r²SCAN": 1.01, "HSE06": 1.19, "DD-PBE0": 1.22, "HISS": 1.48, "HSE06, relaxed": 1.18}, "its_range_across_methods": {"eV": 0.46, "percent_of_their_mean": 38}, "that_barrier_plus_the_lowest_site's_formation_energy_eV": {"r²SCAN": 2.73, "HSE06": 3.06, "DD-PBE0": 3.84, "HISS": 4.25, "HSE06, relaxed": 3.13}, "plainly_relaxed_vacancies_over_the_lowest_site_in_r²SCAN_eV": {"least": 0.04, "median": 1.4}, "level_(+2/0)_between_the_lowest_forms,_from_the_conduction_edge_eV": {"r²SCAN": 0.58, "HSE06": 0.39, "DD-PBE0": 0.02, "HISS": 0.09, "HSE06, relaxed": 0.35}, "diffusivity": {"100 °C": {"log10_of_D_in_cm²/s": {"r²SCAN": -15.8, "HSE06": -17.5, "DD-PBE0": -17.6, "HISS": -19.8, "HSE06, relaxed": -17.5}, "range_in_decades": 3.9, "log10_of_D_at_the_edge": "the same"}, "200 °C": {"log10_of_D_in_cm²/s": {"r²SCAN": -13.0, "HSE06": -14.2, "DD-PBE0": -14.4, "HISS": -15.9, "HSE06, relaxed": -14.3}, "range_in_decades": 2.9, "log10_of_D_at_the_edge": "the same"}, "300 °C": {"log10_of_D_in_cm²/s": {"r²SCAN": -11.1, "HSE06": -12.2, "HSE06, relaxed": -12.2}, "range_in_decades": 2.3, "log10_of_D_at_the_edge": "the same"}, "400 °C": {"log10_of_D_in_cm²/s": {"r²SCAN": -9.9, "HSE06": -10.7, "DD-PBE0": -10.8, "HISS": -11.7, "HSE06, relaxed": -10.7}, "range_in_decades": 1.9, "log10_of_D_at_the_edge": "the same"}}, "Arrhenius_fit_of_D": {"activation_energy_eV": {"r²SCAN": 0.99, "HSE06": 1.12, "DD-PBE0": 1.13, "HISS": 1.33, "HSE06, relaxed": 1.13}, "log10_of_D0_in_cm²/s": {"r²SCAN": -2.5, "HSE06": -2.3, "DD-PBE0": -2.3, "HISS": -1.7, "HSE06, relaxed": -2.2}}, "notes": ["In the search, the defect was undone at 90 minima of charge +2, and gains of up to 0.72 eV were added back at 26 of all 572. Without that, r²SCAN's barrier in the search would be 1.27 eV and not 1.01.", "Of the minima that the fit picked, 1 was converged and kept; 1 was passed over for a likely gain of the film's, which wasn't added back."], "run_times": ["rough r²SCAN relaxations of a search, in our DFT code, 328 runs (174 atoms): 56 to 3,215 s each on 4 vCPUs (AMD EPYC, Intel Xeon).", "rough r²SCAN searches for saddles, from guesses or nudged elastic bands, with their descents, in our DFT code, 445 runs (173 atoms): 85 to 4,375 s each on 4 vCPUs (AMD EPYC, Intel Xeon).", "rough r²SCAN nudged elastic bands with twice the images, and their saddles and descents, in our DFT code, 3 runs (173 atoms): 694 to 1,536 s each on 8 vCPUs (AMD EPYC).", "rough r²SCAN relaxations of a search, in our DFT code, 8 runs (174 atoms): 163 to 717 s each on 8 vCPUs (Intel Xeon).", "r²SCAN relaxation and single point, in our DFT code, 9 runs (173 atoms): 168 to 622 s each on 8 vCPUs (AMD EPYC, Intel Xeon).", "single points in HSE06, DD-PBE0, HISS, with the search for lower states, in our DFT code, 15 runs (173 atoms): 42 to 58 s each on one H100.", "HSE06 relaxation and single point, in our DFT code, 9 runs (173 atoms): 23 to 28 s each on one H100.", "the whole cell's rough r²SCAN force constants, by finite differences, in our DFT code, 14 runs (173 atoms): 143 to 229 s each on one H100.", "r²SCAN saddle search and single point, in our DFT code, 6 runs (173 atoms): 228 to 856 s each on 8 vCPUs (AMD EPYC, Intel Xeon).", "HSE06 saddle search and single point, in our DFT code, 6 runs (173 atoms): 32 to 42 s each on one H100.", "the molecule O₂ in each method, in our DFT code (2 atoms): 291 s on 8 vCPUs (AMD EPYC)."]}